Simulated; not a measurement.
{"series": "Paramagnetic pairs with In on a site of Si in silicon, at the charge +1", "what_changes": "its partner (a small v is a vacancy)", "about": "These values are gathered from the members' own records, and the series may have further members that aren't given here. A pair of members is compared in the methods that have both. The methods disagree on it if two put it in opposite orders, each by more than any stated margin, and it's otherwise too close to tell if one is within that margin. Signs are counted likewise. A percentage is null where the mean size is within the margin. Agreement between methods doesn't show that they're right.", "quantities": [{"quantity": "the principal hyperfine coupling of ²⁹Si, for the shell and along the axis where it's largest in HSE06, in MHz", "methods_and_checks": ["These are calculated by DFT in VASP, in HSE06, a dielectric-dependent PBE0, r²SCAN and PBEsol, all at HSE06's static structure, with no spin–orbit coupling. Even in the hybrids, a small isotropic part can be off by tens of per cent or more for that reason, as each record's tests on radicals show. Each cell has one k-point. For the same spin density a coupling goes as 1/S. Against measured couplings, HSE06's median error in size was 7% for nuclei other than transition-metal guests' own, which passed our check, and 39% for those, which missed it: d³ and d⁵ ions were too small, and the d⁷ and d⁸ ions of Co, Ni and Cu too large."], "members": [{"member": "Au_Si, S = 1/2", "note": "its own record has a further note. The energy changes little in HSE06 as the spin is shared otherwise among its atoms, so a real centre may share it otherwise, or show an average.", "HSE06": -82.9, "DD-PBE0": -69.4, "r²SCAN": -80.7, "PBEsol": -60.0}, {"member": "Cr_i, S = 2", "HSE06": 15.8, "DD-PBE0": 12.2, "r²SCAN": 14.0, "PBEsol": 9.69}, {"member": "Fe_i, S = 2", "note": "In PBEsol its spin has another shape than in HSE06, and is probably another state's.", "HSE06": -10.0, "DD-PBE0": -8.79, "r²SCAN": -11.8, "PBEsol": -7.14}], "agreement": {"margin": 1.0, "all methods": {"on_each_member's_sign": {"agree": 3, "disagree": 0}, "on_each_pair's_order": {"agree": 3, "disagree": 0}}, "DD-PBE0 against HSE06": {"on_each_member's_sign": {"agree": 3, "disagree": 0}, "on_each_pair's_order": {"agree": 3, "disagree": 0}, "mean_difference": 3.7, "mean_absolute_difference_as_percent_of_the_mean_size": 16.8, "mean_absolute_difference_in_changes_between_members_as_percent_of_their_mean_size": 17.3}, "r²SCAN against HSE06": {"on_each_member's_sign": {"agree": 3, "disagree": 0}, "on_each_pair's_order": {"agree": 3, "disagree": 0}, "mean_difference": -0.467, "mean_absolute_difference_as_percent_of_the_mean_size": 5.3, "mean_absolute_difference_in_changes_between_members_as_percent_of_their_mean_size": 4.1}, "PBEsol against HSE06": {"on_each_member's_sign": {"agree": 3, "disagree": 0}, "on_each_pair's_order": {"agree": 3, "disagree": 0}, "mean_difference": 6.55, "mean_absolute_difference_as_percent_of_the_mean_size": 29.3, "mean_absolute_difference_in_changes_between_members_as_percent_of_their_mean_size": 29.4}}}]}